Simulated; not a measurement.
{"material": "P4₂/mnm MgF₂(101) on P2₁2₁2₁ BaGeO₃(001)", "family": "junctions of semiconductors and insulators", "design": {"substrate": "BaGeO3", "film": "MgF2", "fit": 1}, "method": "One abrupt interface between two stoichiometric slabs in vacuum, at 0 K, with the film strained to the substrate. Indices are on the axes of each space group's standard setting. Each crystal was relaxed beforehand in r²SCAN+rVV10 in VASP. The learned potential PET-MAD ranked its faces and endings, and with D3 chose the arrangement, and but for magnetic metals and some other magnets set the film's thinning and inner displacements and each slab's far face, which DFT holds as they are. r²SCAN+rVV10 in our DFT code (PAW, 480 eV, dipole correction) relaxed up to 6 Å on each side of the interface, and the same atoms of each slab alone, for up to three pairs of endings. The values are those of the pair with the highest work of separation less the cost of its two cuts, which is the potential's less what the bare slabs gain in DFT. Band edges are those of the unstrained bulk crystals in HSE06, plus any spin–orbit shift from r²SCAN in VASP, lined up by the atoms' potentials in each slab's middle, and followed to the interface along any field there.", "check_against_measurements": {"summary": "The valence offsets were compared with published measurements on 103 pairs, whatever face was measured, and the conduction offsets on 40, many of them derived from measured gaps. They were 0.91 and 0.93 eV off (root mean square). Half of the valence offsets were within 0.38 eV, but 19 missed by over 1 eV, and the worst by 3.9 eV. Sorted afterwards, those with a face that is said to be made neutral by a partly filled plane, or with a warning of a field, did no better than predicting no change, and those with a gap of over 6 eV were about 1.2 eV off. The work and the dipole are unchecked. About a fifth of the library was added after this comparison: most of its magnets, ordered alloys and semimetals, every crystal of over 24 atoms, and those with Pr, Nd or a noble gas.", "properties": {"valence offset": {"bar": "missed, with a mean error in a change of 0.92 eV, against a bar of 0.35 and 1.76 for predicting no change", "least_change_taken_as_resolved": "0.95 eV"}, "conduction offset": {"bar": "missed, with a mean error in a change of 0.70 eV, against a bar of 0.35 and 1.42 for predicting no change", "least_change_taken_as_resolved": "0.95 eV"}}}, "warnings": ["Nothing tests how far the two crystals would react in time, or whether this interface could be grown. Other faces, endings or oxygen contents can give very different values."], "substrate": {"formula": "BaGeO3", "space_group": "P2_12_12_1", "lattice_lengths_A": [4.594, 5.7, 12.793], "face": "(001)", "cells_in_the_ending": 1, "outer_planes_before_relaxing": "O, Ba at 0.5 Å, GeO at 1.2 Å, O at 1.6 Å", "on_the_relaxed_bare_face": "each element's outermost atom lies at a depth of 0.0 Å for O, 0.4 Å for Ba and 1.1 Å for Ge", "hse06_gap_eV": 5.51, "r2scan_rvv10_gap_without_spin_orbit_coupling_eV": 4.32, "spin_orbit_coupling_included": true, "bare_ionisation_energy_eV": 6.62, "bare_electron_affinity_eV": 1.11}, "film": {"formula": "MgF2", "space_group": "P4_2/mnm", "lattice_lengths_A": [4.586, 4.586, 3.027], "face": "(101)", "cells_in_the_ending": 1, "outer_planes_before_relaxing": "F₂, Mg₂ at 0.8 Å, F₂ at 1.5 Å, F₂ at 2.5 Å", "on_the_relaxed_bare_face": "each element's outermost atom lies at a depth of 0.0 Å for F and 0.8 Å for Mg", "note": "The lattice lengths are the unstrained crystal's, and the bare levels the strained film's.", "hse06_gap_eV": 9.63, "r2scan_rvv10_gap_without_spin_orbit_coupling_eV": 8.14, "spin_orbit_coupling_included": false, "bare_ionisation_energy_eV": 10.52, "bare_electron_affinity_eV": 0.89}, "fit": "1 cell of MgF₂(101) on 1 of BaGeO₃(001), with [010] along [100], in 26.2 Å² and 78 atoms; the film is strained by +3.7% and +0.2% in the plane and −1.3% along its normal", "values": {"valence_offset_eV": -2.15, "conduction_offset_eV": 1.98, "work_of_separation_J_per_m2": 0.98, "shortest_distance_across_A": 2.07, "interface_dipole_eV": 1.75, "alignment": "straddling (type I), with the lower conduction edge in BaGeO₃ and the higher valence edge in BaGeO₃"}, "standard_errors": {}, "definitions": {"valence_offset_eV": "The film's valence edge less the substrate's.", "conduction_offset_eV": "The film's conduction edge less the substrate's.", "work_of_separation_J_per_m2": "The energy to part the interface into two relaxed slabs, with the film still strained.", "shortest_distance_across_A": "The shortest distance between an atom of the substrate and one of the film.", "interface_dipole_eV": "How far joining raises the film's levels against the substrate's, from where a common vacuum level puts them."}, "search": ["the learned potential PET-MAD, with D3's dispersion, relaxed 32 placings, and has a work of separation of 1.03 J/m² for this one", "BaGeO₃ ends, before relaxing and in one cell of its face, in O, Ba at 0.5 Å, GeO at 1.2 Å, O at 1.6 Å", "MgF₂ ends, before relaxing and in one cell of its face, in F₂, Mg₂ at 0.8 Å, F₂ at 1.5 Å, F₂ at 2.5 Å"], "other_endings": [], "bonding": "shortest distance across 2.07 Å (Mg–O, the film's atom first); contacts within 1.17 times their covalent radii and 0.7 Å of both atoms' shortest: Mg–O 3.8 per nm² at 2.07 Å, F–Ba 7.6 per nm² at 2.53–2.73 Å", "structure": {"cell_A": [[4.594, 0.0, 0.0], [0.0, 5.7, 0.0], [0.0, 0.0, 51.2]], "symbols": "O Ba O Ge O O Ge O Ba O O Ba O Ge O O Ge O Ba O O Ba O Ge O O Ge O Ba O F F Mg Mg F F F F Mg Mg F F F F Mg Mg F F F F Mg Mg F F F F Mg Mg F F F F Mg Mg F F F F Mg Mg F F F F Mg Mg F F", "substrate_atoms": 30, "positions_from_the_learned_potential_A": [[1.08, 5.24, 6.78], [3.3, 1.01, 7.18], [1.07, 2.3, 7.71], [0.78, 3.98, 7.89], [3.58, 4.01, 8.23], [1.28, 4.43, 9.59], [3.06, 4.56, 9.86], [3.35, 0.57, 9.95], [1.0, 1.8, 10.67], [3.4, 3.5, 11.17], [1.17, 0.64, 13.04], [3.55, 4.67, 13.52], [1.2, 3.45, 14.17], [1.49, 1.75, 14.32], [3.27, 1.65, 14.64], [0.98, 1.2, 15.96], [3.78, 1.1, 16.28], [3.49, 5.1, 16.43], [1.26, 3.88, 17.08], [3.47, 2.21, 17.56], [1.11, 5.03, 19.49], [3.33, 0.98, 19.88], [1.1, 2.23, 20.5], [0.82, 3.91, 20.76], [3.65, 3.98, 21.16], [1.36, 4.38, 22.41], [3.12, 4.6, 22.78], [3.29, 0.62, 22.72], [0.9, 1.72, 23.29], [3.6, 3.66, 24.13], [3.41, 1.77, 44.42], [3.05, 4.61, 44.42], [2.22, 0.46, 43.66], [4.24, 3.31, 43.66], [0.71, 4.97, 43.0], [1.16, 2.12, 43.0], [3.46, 3.45, 41.88], [3.01, 0.6, 41.88], [2.06, 2.23, 41.19], [4.4, 5.08, 41.19], [0.69, 1.01, 40.44], [1.17, 3.86, 40.44], [3.48, 5.15, 39.42], [2.98, 2.3, 39.42], [2.08, 3.94, 38.68], [4.38, 1.09, 38.68], [0.69, 2.73, 37.94], [1.18, 5.58, 37.94], [3.48, 1.17, 36.92], [2.98, 4.02, 36.92], [2.08, 5.67, 36.19], [4.38, 2.82, 36.19], [0.69, 4.46, 35.45], [1.18, 1.61, 35.45], [3.48, 2.9, 34.43], [2.98, 0.05, 34.43], [2.08, 1.7, 33.69], [4.38, 4.55, 33.69], [0.69, 0.49, 32.96], [1.18, 3.34, 32.96], [3.48, 4.63, 31.94], [2.98, 1.78, 31.94], [2.08, 3.43, 31.2], [4.38, 0.58, 31.2], [0.68, 2.23, 30.47], [1.18, 5.05, 30.46], [3.47, 0.66, 29.43], [2.98, 3.48, 29.43], [2.1, 5.09, 28.7], [4.39, 2.33, 28.69], [0.69, 3.95, 27.91], [1.18, 1.05, 28.08], [3.53, 2.34, 26.89], [3.05, 5.24, 26.9], [2.06, 1.19, 26.41], [4.41, 4.05, 25.98], [0.87, 0.0, 25.41], [1.23, 2.71, 25.6]], "relaxed_positions_A": [[1.08, 5.24, 6.78], [3.3, 1.01, 7.18], [1.07, 2.3, 7.71], [0.78, 3.98, 7.89], [3.58, 4.01, 8.23], [1.28, 4.43, 9.59], [3.06, 4.56, 9.86], [3.35, 0.57, 9.95], [1.0, 1.8, 10.67], [3.4, 3.5, 11.17], [1.17, 0.64, 13.04], [3.55, 4.67, 13.52], [1.2, 3.45, 14.17], [1.49, 1.75, 14.32], [3.27, 1.65, 14.64], [0.98, 1.2, 15.96], [3.78, 1.1, 16.28], [3.49, 5.1, 16.43], [1.26, 3.88, 17.08], [3.47, 2.21, 17.56], [1.11, 5.04, 19.47], [3.33, 0.98, 19.89], [1.1, 2.23, 20.48], [0.82, 3.91, 20.75], [3.65, 3.97, 21.15], [1.36, 4.39, 22.4], [3.12, 4.6, 22.77], [3.29, 0.62, 22.72], [0.91, 1.73, 23.28], [3.59, 3.65, 24.12], [3.41, 1.76, 44.43], [3.05, 4.61, 44.43], [2.22, 0.45, 43.66], [4.24, 3.3, 43.66], [0.71, 4.97, 43.01], [1.15, 2.12, 43.01], [3.46, 3.45, 41.89], [3.0, 0.6, 41.89], [2.06, 2.22, 41.19], [4.4, 5.07, 41.19], [0.69, 1.01, 40.45], [1.17, 3.86, 40.45], [3.48, 5.14, 39.43], [2.98, 2.29, 39.43], [2.08, 3.93, 38.69], [4.38, 1.08, 38.69], [0.68, 2.73, 37.95], [1.18, 5.58, 37.95], [3.48, 1.17, 36.93], [2.98, 4.02, 36.93], [2.08, 5.66, 36.19], [4.38, 2.81, 36.19], [0.68, 4.46, 35.46], [1.18, 1.61, 35.46], [3.48, 2.9, 34.44], [2.98, 0.05, 34.44], [2.08, 1.69, 33.7], [4.38, 4.54, 33.7], [0.68, 0.48, 32.96], [1.18, 3.33, 32.96], [3.48, 4.63, 31.94], [2.98, 1.78, 31.94], [2.08, 3.42, 31.21], [4.38, 0.57, 31.21], [0.68, 2.22, 30.47], [1.18, 5.04, 30.46], [3.47, 0.65, 29.43], [2.98, 3.48, 29.44], [2.1, 5.09, 28.7], [4.39, 2.33, 28.69], [0.69, 3.95, 27.9], [1.18, 1.05, 28.07], [3.53, 2.35, 26.89], [3.05, 5.24, 26.9], [2.06, 1.19, 26.4], [4.41, 4.05, 25.97], [0.87, -0.0, 25.39], [1.22, 2.71, 25.59]], "largest_force_eV_per_A": 0.028}, "run_times": ["structure search with the learned potential PET-MAD and D3 (78 atoms): 150 s on 16 vCPUs (AMD EPYC).", "r²SCAN+rVV10 potentials and edges of a bulk crystal in our DFT code, 2 runs (6 to 20 atoms): 3 to 19 s each on 16 vCPUs (AMD EPYC).", "HSE06 band edges of a bulk crystal in our DFT code (20 atoms): 12 s on 60 vCPUs (AMD EPYC).", "HSE06 band edges of a bulk crystal in our DFT code (6 atoms): 5 s on 16 vCPUs (Intel Xeon).", "r²SCAN+rVV10 relaxation of a slab in our DFT code, 3 runs (30 to 78 atoms): 31 to 60 s each on 16 vCPUs (AMD EPYC).", "r²SCAN+rVV10 single point of a slab in our DFT code, 3 runs (30 to 78 atoms): 15 to 68 s each on 16 vCPUs (AMD EPYC, Intel Xeon)."]}